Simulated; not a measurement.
{"step": "SiCl* → Cl* + Si*", "face": "Rh(100)", "method": "r²SCAN+rVV10 single points in two plane-wave PAW programs, our DFT code and VASP 6.6.1 (at 600 eV, mostly on its GW or hard potentials, with real-space projectors and from a rough start in RPBE), on a saddle and the minima on its two sides, as rev-vdW-DF2 made them from a learned potential's path. They share the slab of 80 atoms, the k-mesh and the smearing. Both values are without spin, so that they can be compared. rev-vdW-DF2 found no moment at the saddle, though r²SCAN may have a lower, magnetic state. The minima needn't be the lowest states of the reactants and products, and a star marks what is adsorbed. This tests the programs, and says nothing of the functional's own error.", "bonded": {"before": "Si to 4 Rh", "top": "Si to 4 Rh; Cl to 1 Rh", "after": "Si to 4 Rh; Cl to 4 Rh"}, "top_above_the_minimum_before_it_eV": {"our DFT code": 0.812, "VASP": 0.821, "difference": "0.009 eV, 1.1% of their mean size"}, "top_above_the_minimum_after_it_eV": {"our DFT code": 1.106, "VASP": 1.103, "difference": "0.003 eV, 0.3% of their mean size"}, "run_times": ["r²SCAN+rVV10 single point on a slab in our DFT code, with a search for lower electronic states, 3 runs (82 atoms): 211 to 573 s each on 16 vCPUs (AMD EPYC, Intel Xeon)."]}